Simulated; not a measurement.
{"formula": "CdSb2", "space_group": "P4_32_12", "property": "effective masses", "method": {"name": "r²SCAN+rVV10 without spin–orbit coupling or phonons, as the bare bands' conductivity masses, averaged over each edge's carriers at 300 K", "program": "The DFT code and BoltzTraP2 26.3.1", "known_error": "In our tests against HSE06 with spin–orbit coupling, r²SCAN's mean masses were 8% off for the electrons of 12 semiconductors and 13% off for the holes of nine, which were mostly too light."}, "notes": ["A carrier's mass is the harmonic mean over directions.", "The distance to the next band is the least at one k-point, among the states within 0.1 eV of the edge.", "Spin–orbit coupling on its heavy atoms can change the masses markedly.", "Coordinates of k are in the reciprocal axes of the conventional cell.", "The remaining notes are on the crystal's structure and ground state.", "Without spin–orbit coupling, a narrow gap in r²SCAN+rVV10 of a compound of Sb, Te, Hg or Tl can be too wide as well as too narrow."], "values": {"electron_mass_mₑ": 0.13, "electron_density_of_states_mass_mₑ": 0.2, "effective_density_of_conduction_states_at_300_K_per_cm3": 2.2e+18, "conduction_bottom_at": "M", "distance_to_the_next_conduction_band_eV": 0.0, "hole_mass_mₑ": 0.52, "hole_masses_by_direction_mₑ": {"in the ab plane": 0.65, "along c": 0.37}, "hole_density_of_states_mass_mₑ": 1.3, "effective_density_of_valence_states_at_300_K_per_cm3": 3.8e+19, "valence_top_at": "near k = (0.44, 0.44, 0)", "distance_to_the_next_valence_band_eV": 0.0}, "structure": {"cell": {"a": 6.173, "c": 22.24}, "sites": [["Cd", "8b", 0.1441, 0.3603, 0.3009], ["Sb", "8b", 0.0087, 0.0204, 0.377], ["Sb", "8b", 0.1718, 0.3098, 0.804]], "relaxed_in": "r²SCAN+rVV10", "starting_structure": "a guess, made by putting other elements into another crystal's structure, and relaxing or resizing it with learned potentials"}, "ground_state": {"method": "r²SCAN+rVV10", "program": "dft", "energy_above_hull_meV_per_atom": 37, "magnetic_order": "none"}, "notes_on_the_results": {"notes": ["Two bands meet at the conduction bottom, to within 5 meV.", "The valence band comes within 0.02 eV of its top at M too.", "The remaining notes are on the crystal's structure and ground state.", "Another structure of this formula, one built by analogy with a form of CdAs₂, in space group I4_122, lies 17 meV per atom below the crystal."]}, "run_times": {"this_property": ["r²SCAN+rVV10 single point with band energies, 6 runs (24 atoms, 16 k-points): from 16 s (bands at 15 k-points) to 6.1 min (bands at 320 k-points) on 16 vCPUs (AMD EPYC), summing to 21 min.", "r²SCAN+rVV10 single point with band energies (24 atoms, 16 k-points, bands at 1 k-point): 24 s on 4 vCPUs (AMD EPYC).", "BoltzTraP2, band interpolation and Boltzmann transport (24 atoms, 12 bands, 518 irreducible k-points): 7 s on 4 vCPUs (AMD EPYC).", "Together these used 5.5 vCPU-hours."]}}